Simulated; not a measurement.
{"material": "Pbam PbZrO₃(011) on P-3m1 CaMg₂As₂(0001)", "family": "junctions of semiconductors and insulators", "design": {"substrate": "CaMg2As2", "film": "PbZrO3", "fit": 1}, "method": "One abrupt interface between two stoichiometric slabs in vacuum, at 0 K, with the film strained to the substrate. Indices are on the axes of each space group's standard setting. Each crystal was relaxed beforehand in r²SCAN+rVV10 in VASP. The learned potential PET-MAD ranked its faces and endings, and with D3 chose the arrangement, and but for magnetic metals and some other magnets set the film's thinning and inner displacements and each slab's far face, which DFT holds as they are. r²SCAN+rVV10 in our DFT code (PAW, 480 eV, dipole correction) relaxed up to 6 Å on each side of the interface, and the same atoms of each slab alone, for up to three pairs of endings. The values are those of the pair with the highest work of separation less the cost of its two cuts, which is the potential's less what the bare slabs gain in DFT. Band edges are those of the unstrained bulk crystals in HSE06, plus any spin–orbit shift from r²SCAN in VASP, lined up by the atoms' potentials in each slab's middle, and followed to the interface along any field there.", "check_against_measurements": {"summary": "The valence offsets were compared with published measurements on 103 pairs, whatever face was measured, and the conduction offsets on 40, many of them derived from measured gaps. They were 0.91 and 0.93 eV off (root mean square). Half of the valence offsets were within 0.38 eV, but 19 missed by over 1 eV, and the worst by 3.9 eV. Sorted afterwards, those with a face that is said to be made neutral by a partly filled plane, or with a warning of a field, did no better than predicting no change, and those with a gap of over 6 eV were about 1.2 eV off. The work and the dipole are unchecked. About a fifth of the library was added after this comparison: most of its magnets, ordered alloys and semimetals, every crystal of over 24 atoms, and those with Pr, Nd or a noble gas.", "properties": {"valence offset": {"bar": "missed, with a mean error in a change of 0.92 eV, against a bar of 0.35 and 1.76 for predicting no change", "least_change_taken_as_resolved": "0.95 eV"}, "conduction offset": {"bar": "missed, with a mean error in a change of 0.70 eV, against a bar of 0.35 and 1.42 for predicting no change", "least_change_taken_as_resolved": "0.95 eV"}}}, "warnings": ["Only those faces of PbZrO₃ that have small cells were tried, so it may have one of lower energy.", "Nothing tests how far the two crystals would react in time, or whether this interface could be grown. Other faces, endings or oxygen contents can give very different values."], "caution": "Some of these results are doubtful; see the notes after them.", "substrate": {"formula": "CaMg2As2", "space_group": "P-3m1", "lattice_lengths_A": [4.335, 4.335, 7.099], "face": "(0001)", "cells_in_the_ending": 1, "outer_planes_before_relaxing": "Mg, As at 0.8 Å, Ca at 2.6 Å", "on_the_relaxed_bare_face": "each element's outermost atom lies at a depth of 0.0 Å for Mg, 0.6 Å for As and 2.5 Å for Ca", "hse06_gap_eV": 1.84, "r2scan_rvv10_gap_without_spin_orbit_coupling_eV": 1.64, "spin_orbit_coupling_included": true, "bare_ionisation_energy_eV": 3.96, "bare_electron_affinity_eV": 2.12}, "film": {"formula": "PbZrO3", "space_group": "Pbam", "lattice_lengths_A": [5.88, 11.804, 8.193], "face": "(011)", "cells_in_the_ending": 1, "outer_planes_before_relaxing": "O, O at 0.4 Å, Pb₂Zr₂O at 1.1 Å, O at 1.4 Å (the cut goes through a plane of O₂, and leaves it partly filled, with O)", "on_the_relaxed_bare_face": "each element's outermost atom lies at a depth of 0.0 Å for O, 0.7 Å for Pb and 1.5 Å for Zr", "note": "The lattice lengths are the unstrained crystal's, and the bare levels the strained film's.", "hse06_gap_eV": 3.53, "r2scan_rvv10_gap_without_spin_orbit_coupling_eV": 3.12, "spin_orbit_coupling_included": true, "bare_ionisation_energy_eV": 6.53, "bare_electron_affinity_eV": 2.99}, "fit": "2 cells of PbZrO₃(011) on 10 of CaMg₂As₂(0001), with [100] along [5-4-10], in 162.8 Å² and 390 atoms; the film is strained by +1.1% and −4.7% in the plane and +1.6% along its normal", "values": {"valence_offset_eV": -2.13, "conduction_offset_eV": -0.44, "work_of_separation_J_per_m2": 1.14, "shortest_distance_across_A": 1.89, "interface_dipole_eV": 0.44, "alignment": "staggered (type II), with the lower conduction edge in PbZrO₃ and the higher valence edge in CaMg₂As₂"}, "standard_errors": {}, "definitions": {"valence_offset_eV": "The film's valence edge less the substrate's.", "conduction_offset_eV": "The film's conduction edge less the substrate's.", "work_of_separation_J_per_m2": "The energy to part the interface into two relaxed slabs, with the film still strained.", "shortest_distance_across_A": "The shortest distance between an atom of the substrate and one of the film.", "interface_dipole_eV": "How far joining raises the film's levels against the substrate's, from where a common vacuum level puts them."}, "search": ["the learned potential PET-MAD, with D3's dispersion, relaxed 32 placings, and has a work of separation of 1.15 J/m² for this one", "CaMg₂As₂ ends, before relaxing and in one cell of its face, in Mg, As at 0.8 Å, Ca at 2.6 Å", "PbZrO₃ ends, before relaxing and in one cell of its face, in O, O at 0.4 Å, Pb₂Zr₂O at 1.1 Å, O at 1.4 Å (the cut goes through a plane of O₂, and leaves it partly filled, with O)"], "other_endings": [], "bonding": "shortest distance across 1.89 Å (O–Mg, the film's atom first); contacts within 1.17 times their covalent radii and 0.7 Å of both atoms' shortest: O–Mg 5.5 per nm² at 1.89–2.04 Å, Pb–As 1.2 per nm² at 2.71–2.95 Å, Pb–Mg 0.6 per nm² at 3.02 Å, Zr–As 1.8 per nm² at 3.03–3.19 Å", "structure": {"cell_A": [[-2.168, 11.264, 0.0], [-13.006, -7.509, 0.0], [0.0, 0.0, 56.0]], "symbols": "Mg As Ca As Mg Mg As Ca As Mg Mg As Ca As Mg Mg As Ca As Mg Mg As Ca As Mg Mg As Ca As Mg Mg As Ca As Mg Mg As Ca As Mg Mg As Ca As Mg Mg As Ca As Mg Mg As Ca As Mg Mg As Ca As Mg Mg As Ca As Mg Mg As Ca As Mg Mg As Ca As Mg Mg As Ca As Mg Mg As Ca As Mg Mg As Ca As Mg Mg As Ca As Mg Mg As Ca As Mg Mg As Ca As Mg Mg As Ca As Mg Mg As Ca As Mg Mg As Ca As Mg Mg As Ca As Mg Mg As Ca As Mg Mg As Ca As Mg Mg As Ca As Mg Mg As Ca As Mg Mg As Ca As Mg O O O Pb Zr Zr Pb O O O O O O Pb Zr Zr Pb O O O O O O Pb Zr Zr Pb O O O O O O Pb Zr Zr Pb O O O O O O Pb Zr Zr Pb O O O O O O Pb Zr Zr Pb O O O O O O Pb Zr Zr Pb O O O O O O Pb Zr Zr Pb O O O O O O Pb Zr Zr Pb O O O O O O Pb Zr Zr Pb O O O O O O Pb Zr Zr Pb O O O O O O Pb Zr Zr Pb O O O O O O Pb Zr Zr Pb O O O O O O Pb Zr Zr Pb O O O O O O Pb Zr Zr Pb O O O O O O Pb Zr Zr Pb O O O O O O Pb Zr Zr Pb O O O O O O Pb Zr Zr Pb O O O O O O Pb Zr Zr Pb O O O O O O Pb Zr Zr Pb O O O O O O Pb Zr Zr Pb O O O O O O Pb Zr Zr Pb O O O O O O Pb Zr Zr Pb O O O O O O Pb Zr Zr Pb O O O", "substrate_atoms": 150, "positions_from_the_learned_potential_A": [[-8.67, -2.5, 7.26], [-10.84, -1.25, 7.88], [-10.84, -3.75, 9.71], [-8.67, -2.5, 11.46], [-10.84, -1.25, 12.28], [-8.67, -2.5, 14.18], [-10.84, -1.25, 15.0], [-10.84, -3.75, 16.78], [-8.67, -2.5, 18.56], [-10.84, -1.25, 19.38], [-8.67, -2.5, 21.28], [-10.82, -1.26, 22.04], [-10.89, -3.74, 23.8], [-8.7, -2.49, 25.51], [-10.81, -2.63, 27.0], [-10.84, 1.26, 7.26], [-13.01, 2.51, 7.88], [-13.0, 0.0, 9.71], [-10.84, 1.25, 11.46], [-13.01, 2.5, 12.28], [-10.84, 1.25, 14.18], [-13.01, 2.5, 15.0], [-13.01, -0.0, 16.78], [-10.84, 1.25, 18.56], [-13.01, 2.5, 19.38], [-10.84, 1.25, 21.28], [-13.0, 2.52, 22.06], [-12.88, -0.02, 23.8], [-10.84, 1.38, 25.34], [-12.97, 2.53, 26.5], [-4.34, -2.5, 7.26], [-6.5, -1.25, 7.88], [-6.5, -3.75, 9.71], [-6.5, 8.76, 11.46], [-6.5, -1.25, 12.28], [-4.34, -2.5, 14.18], [-6.5, -1.25, 15.0], [-8.67, 7.51, 16.78], [-4.34, -2.5, 18.56], [-6.5, -1.25, 19.38], [-4.34, -2.5, 21.28], [-6.5, -1.23, 22.09], [-6.57, -3.67, 23.73], [-4.22, -2.4, 25.64], [-6.54, -1.94, 26.75], [-6.51, 1.26, 7.26], [-8.67, 2.51, 7.88], [-8.67, 0.0, 9.71], [-6.5, 1.25, 11.46], [-8.67, 2.5, 12.28], [-6.5, 1.25, 14.18], [-8.67, 2.5, 15.0], [-8.67, -0.0, 16.78], [-6.5, 1.25, 18.56], [-8.67, 2.5, 19.38], [-6.5, 1.25, 21.28], [-8.67, 2.5, 22.1], [-8.67, -0.03, 23.96], [-6.5, 0.95, 26.09], [-8.7, 2.34, 26.66], [-8.67, 5.01, 7.26], [-8.67, -5.0, 7.88], [-10.84, 3.76, 9.71], [-8.67, 5.01, 11.46], [-10.84, 6.26, 12.28], [-8.67, 5.01, 14.18], [-10.84, 6.26, 15.0], [-10.84, 3.75, 16.78], [-8.67, 5.01, 18.56], [-10.84, 6.26, 19.38], [-8.67, 5.01, 21.28], [-8.67, -5.0, 22.09], [-10.86, 3.8, 23.85], [-8.61, 4.9, 25.82], [-8.59, -4.96, 26.22], [-2.17, 1.26, 7.26], [-4.34, 2.51, 7.88], [-4.33, 0.0, 9.71], [-2.17, 1.25, 11.46], [-4.34, 2.5, 12.28], [-2.17, 1.25, 14.18], [-4.34, 2.5, 15.0], [-4.34, -0.0, 16.78], [-2.17, 1.25, 18.56], [-4.34, 2.5, 19.38], [-2.17, 1.25, 21.28], [-4.34, 2.47, 22.12], [-4.38, 0.04, 24.01], [-2.2, 1.29, 26.09], [-4.52, 2.68, 26.87], [-4.34, 5.01, 7.26], [-6.5, 6.26, 7.88], [-6.5, 3.76, 9.71], [-4.34, 5.01, 11.46], [-6.5, 6.26, 12.28], [-4.34, 5.01, 14.18], [-6.5, 6.26, 15.0], [-6.5, 3.75, 16.78], [-4.34, 5.01, 18.56], [-6.5, 6.26, 19.38], [-4.34, 5.01, 21.28], [-6.52, 6.26, 22.13], [-6.57, 3.57, 23.89], [-4.45, 4.9, 25.31], [-6.52, 6.32, 25.77], [-10.84, -6.25, 7.26], [-13.01, -5.0, 7.88], [-13.0, -7.5, 9.71], [-13.01, 5.01, 11.46], [-13.01, -5.01, 12.28], [-10.84, -6.26, 14.18], [-13.01, -5.01, 15.0], [0.0, 0.0, 16.78], [-10.84, -6.26, 18.56], [-13.01, -5.01, 19.38], [-10.84, -6.26, 21.28], [-13.02, -5.02, 22.08], [-15.13, 3.78, 23.87], [-10.94, -6.16, 25.7], [-13.14, -4.72, 26.75], [-13.01, -2.5, 7.26], [-2.17, 6.26, 7.88], [-2.16, 3.76, 9.71], [-13.01, -2.5, 11.46], [-2.17, 6.26, 12.28], [-13.01, -2.5, 14.18], [-2.17, 6.26, 15.0], [-2.17, 3.75, 16.78], [-13.01, -2.5, 18.56], [-2.17, 6.26, 19.38], [-13.01, -2.5, 21.28], [-2.16, 6.23, 22.07], [-2.16, 3.61, 23.9], [-12.94, -2.49, 25.53], [-2.2, 6.21, 25.97], [-2.17, 8.77, 7.26], [-2.17, -1.25, 7.88], [-4.33, 7.51, 9.71], [-2.17, 8.76, 11.46], [-4.34, 10.01, 12.28], [-2.17, 8.76, 14.18], [-4.34, 10.01, 15.0], [-4.34, 7.51, 16.78], [-2.17, 8.76, 18.56], [-4.34, 10.01, 19.38], [-2.17, 8.76, 21.28], [-2.18, -1.22, 22.09], [-4.26, 7.57, 23.71], [-1.97, 8.72, 25.32], [-3.94, 9.81, 26.36], [-8.78, -2.55, 48.74], [-3.39, 8.59, 48.44], [-12.9, -6.43, 47.35], [-6.7, -2.33, 48.05], [-4.87, 9.06, 47.24], [-9.7, -3.15, 47.16], [-14.28, 1.19, 48.2], [-6.9, -0.37, 47.1], [-3.91, -0.65, 47.14], [-6.01, 7.64, 46.6], [-11.22, -2.16, 46.4], [-10.25, -4.99, 46.86], [-8.03, -3.11, 46.03], [-1.76, 0.72, 45.75], [-5.36, 0.17, 45.89], [-12.55, -0.73, 45.9], [-8.76, -0.06, 45.66], [-3.83, 9.5, 45.6], [-13.86, 0.97, 45.2], [-14.96, 3.78, 44.75], [-5.86, -1.55, 44.72], [-6.94, 1.12, 44.64], [-3.88, 0.17, 44.27], [-10.86, -3.67, 43.98], [-7.22, -2.89, 44.03], [-2.34, 9.33, 44.12], [-5.96, 9.0, 43.97], [-11.62, -0.44, 43.92], [-8.41, -4.46, 43.5], [-8.69, -1.57, 43.41], [-3.05, 7.66, 43.18], [-1.47, -0.79, 42.77], [-13.94, 2.17, 42.6], [-6.64, 0.25, 42.41], [-10.14, -0.45, 42.4], [-3.12, 0.56, 42.33], [-12.6, -6.72, 42.33], [-6.32, -3.11, 42.15], [-4.07, -1.24, 41.88], [-4.75, 1.57, 41.6], [-10.33, -4.59, 41.43], [-10.99, -1.78, 41.15], [-8.76, 0.1, 40.88], [-3.58, 9.35, 40.7], [-11.97, -3.57, 40.7], [-4.95, -2.56, 40.63], [-8.46, -3.26, 40.63], [-2.23, 0.44, 40.43], [-14.72, 3.34, 40.13], [-14.15, 0.52, 39.99], [-6.33, -1.36, 39.67], [-7.75, 7.12, 39.43], [-5.62, 8.82, 39.16], [-11.34, -0.78, 38.97], [-0.82, 0.87, 38.93], [-7.84, -0.15, 38.98], [-4.38, 0.61, 38.94], [-11.2, -3.21, 38.75], [-8.25, -4.26, 38.38], [-9.15, -1.49, 38.25], [-3.52, 10.35, 37.94], [-2.24, 1.86, 37.81], [-12.31, -6.7, 37.45], [-6.14, -3.02, 37.25], [-4.84, 9.01, 37.21], [-9.68, -3.27, 37.26], [-14.35, 2.12, 37.22], [-7.06, 0.06, 37.03], [-5.99, 7.36, 36.76], [-4.17, -1.04, 36.52], [-10.43, -4.81, 36.2], [-10.96, -1.99, 36.06], [-8.27, -2.85, 35.76], [-2.06, 0.86, 35.57], [-5.56, 0.16, 35.56], [-12.63, -0.71, 35.49], [-9.11, -0.48, 35.49], [-3.91, 8.76, 35.31], [-14.67, 3.13, 35.04], [-13.18, -5.33, 34.76], [-7.92, 7.29, 34.59], [-6.41, -1.17, 34.31], [-4.18, 0.71, 34.04], [-10.92, -3.18, 33.86], [-7.39, -2.96, 33.86], [-2.53, 9.31, 33.79], [-6.04, 8.61, 33.79], [-11.76, -0.77, 33.56], [-9.08, -1.63, 33.37], [-8.52, -4.47, 33.09], [-1.8, -0.76, 32.87], [-3.22, 7.68, 32.74], [-14.06, 1.82, 32.3], [-6.75, -0.16, 32.18], [-10.33, -0.47, 31.98], [-3.29, 0.44, 32.18], [-12.67, -6.33, 32.27], [-6.7, -2.55, 31.88], [-6.0, 7.56, 31.66], [-4.62, -0.88, 31.4], [-10.77, -2.39, 31.36], [-11.84, 0.51, 30.99], [-8.86, -0.6, 30.4], [-3.85, 9.02, 30.28], [-12.03, -3.6, 30.3], [-5.14, -2.73, 30.42], [-8.75, -3.06, 30.18], [-2.32, 0.86, 30.26], [-14.55, 0.79, 29.53], [-14.59, 3.61, 29.94], [-7.82, 6.8, 29.48], [-6.63, -1.71, 28.74], [-5.86, 8.89, 29.14], [-11.23, 0.32, 27.81], [-0.9, 0.67, 28.92], [-7.72, 0.05, 28.81], [-4.1, -0.41, 28.06], [-10.7, -3.38, 28.75], [-9.22, 1.28, 28.25], [-3.71, 10.19, 28.21], [-9.86, 3.08, 48.74], [-2.31, 2.96, 48.44], [-13.98, -0.8, 47.35], [-7.78, 3.3, 48.05], [-3.79, 3.42, 47.24], [-10.78, 2.49, 47.16], [-13.2, -4.44, 48.2], [-7.98, 5.26, 47.1], [-5.0, 4.98, 47.14], [-4.93, 2.01, 46.6], [-12.31, 3.48, 46.4], [-11.33, 0.64, 46.86], [-9.11, 2.52, 46.03], [-2.84, 6.35, 45.75], [-6.44, 5.8, 45.89], [-11.46, -6.36, 45.9], [-9.85, 5.57, 45.66], [-2.75, 3.86, 45.6], [-12.77, -4.66, 45.2], [-13.88, -1.85, 44.75], [-6.95, 4.08, 44.72], [-8.02, 6.75, 44.64], [-4.97, 5.8, 44.27], [-11.95, 1.96, 43.98], [-8.3, 2.75, 44.03], [-1.25, 3.7, 44.12], [-4.88, 3.37, 43.97], [-10.53, -6.08, 43.92], [-9.49, 1.18, 43.5], [-9.78, 4.06, 43.41], [-1.96, 2.03, 43.18], [-2.55, 4.84, 42.77], [-12.85, -3.46, 42.6], [-7.72, 5.88, 42.41], [-11.23, 5.18, 42.4], [-4.2, 6.19, 42.33], [-13.69, -1.09, 42.33], [-7.41, 2.52, 42.15], [-5.16, 4.4, 41.88], [-5.84, 7.21, 41.6], [-11.41, 1.04, 41.43], [-12.08, 3.85, 41.15], [-9.85, 5.74, 40.88], [-2.5, 3.72, 40.7], [-13.06, 2.06, 40.7], [-6.03, 3.07, 40.63], [-9.54, 2.37, 40.63], [-3.31, 6.08, 40.43], [-13.63, -2.29, 40.13], [-13.07, -5.11, 39.99], [-7.41, 4.27, 39.67], [-6.67, 1.49, 39.43], [-4.53, 3.18, 39.16], [-12.43, 4.86, 38.97], [-1.91, 6.5, 38.93], [-8.92, 5.48, 38.98], [-5.46, 6.24, 38.94], [-12.28, 2.42, 38.75], [-9.34, 1.37, 38.38], [-10.23, 4.14, 38.25], [-2.43, 4.72, 37.94], [-3.33, 7.5, 37.81], [-13.39, -1.07, 37.45], [-7.23, 2.61, 37.25], [-3.75, 3.38, 37.21], [-10.77, 2.37, 37.26], [-13.26, -3.51, 37.22], [-8.14, 5.69, 37.03], [-4.91, 1.73, 36.76], [-5.25, 4.6, 36.52], [-11.51, 0.82, 36.2], [-12.04, 3.64, 36.06], [-9.36, 2.78, 35.76], [-3.14, 6.5, 35.57], [-6.64, 5.79, 35.56], [-11.54, -6.34, 35.49], [-10.19, 5.15, 35.49], [-2.82, 3.13, 35.31], [-13.58, -2.5, 35.04], [-14.26, 0.31, 34.76], [-6.83, 1.65, 34.59], [-7.5, 4.46, 34.31], [-5.27, 6.35, 34.04], [-12.0, 2.45, 33.86], [-8.48, 2.67, 33.86], [-1.45, 3.68, 33.79], [-4.96, 2.98, 33.79], [-12.82, 4.81, 33.6], [-10.12, 3.97, 33.33], [-9.55, 1.16, 32.96], [-2.91, 4.79, 32.79], [-2.16, 2.09, 32.68], [-13.06, -3.89, 32.18], [-7.77, 5.49, 32.17], [-11.37, 5.18, 32.06], [-4.38, 6.14, 32.19], [-13.74, -0.55, 32.32], [-7.66, 3.02, 31.91], [-4.6, 2.14, 31.52], [-5.67, 4.77, 31.32], [-11.91, 3.34, 31.3], [-10.75, -5.18, 31.04], [-9.89, 5.01, 30.54], [-2.75, 3.25, 30.68], [-13.15, 2.1, 30.32], [-6.15, 3.06, 30.28], [-9.62, 2.57, 30.58], [-3.57, 6.36, 30.27], [-13.01, -4.98, 28.79], [-13.37, -2.19, 29.9], [-6.52, 1.1, 29.83], [-7.76, 3.72, 29.16], [-4.78, 3.41, 28.75], [-12.58, 5.19, 28.61], [-1.84, 6.4, 29.29], [-8.87, 5.38, 28.77], [-4.96, 5.65, 28.27], [-12.35, 2.25, 28.41], [-10.58, 6.2, 28.14], [-2.76, 5.77, 27.73]], "relaxed_positions_A": [[-8.67, -2.5, 7.26], [-10.84, -1.25, 7.88], [-10.84, -3.75, 9.71], [-8.67, -2.5, 11.46], [-10.84, -1.25, 12.28], [-8.67, -2.5, 14.18], [-10.84, -1.25, 15.0], [-10.84, -3.75, 16.78], [-8.67, -2.5, 18.56], [-10.84, -1.25, 19.38], [-8.67, -2.5, 21.28], [-10.82, -1.26, 22.05], [-10.9, -3.72, 23.83], [-8.7, -2.48, 25.58], [-10.81, -2.65, 27.06], [-10.84, 1.26, 7.26], [-13.01, 2.51, 7.88], [-13.0, 0.0, 9.71], [-10.84, 1.25, 11.46], [-13.01, 2.5, 12.28], [-10.84, 1.25, 14.18], [-13.01, 2.5, 15.0], [-13.01, 0.0, 16.78], [-10.84, 1.25, 18.56], [-13.01, 2.5, 19.38], [-10.84, 1.25, 21.28], [-13.0, 2.53, 22.06], [-12.87, -0.02, 23.82], [-10.83, 1.4, 25.38], [-12.97, 2.53, 26.55], [-4.34, -2.5, 7.26], [-6.5, -1.25, 7.88], [-6.5, -3.75, 9.71], [-6.5, 8.76, 11.46], [-6.5, -1.25, 12.28], [-4.34, -2.5, 14.18], [-6.5, -1.25, 15.0], [-8.67, 7.51, 16.78], [-4.34, -2.5, 18.56], [-6.5, -1.25, 19.38], [-4.34, -2.5, 21.28], [-6.5, -1.23, 22.1], [-6.58, -3.65, 23.76], [-4.22, -2.41, 25.67], [-6.51, -1.96, 26.8], [-6.51, 1.26, 7.26], [-8.67, 2.51, 7.88], [-8.67, 0.0, 9.71], [-6.5, 1.25, 11.46], [-8.67, 2.5, 12.28], [-6.5, 1.25, 14.18], [-8.67, 2.5, 15.0], [-8.67, 0.0, 16.78], [-6.5, 1.25, 18.56], [-8.67, 2.5, 19.38], [-6.5, 1.25, 21.28], [-8.67, 2.5, 22.1], [-8.67, -0.03, 23.97], [-6.49, 0.95, 26.14], [-8.69, 2.35, 26.7], [-8.67, 5.01, 7.26], [-8.67, -5.0, 7.88], [-10.84, 3.76, 9.71], [-8.67, 5.01, 11.46], [-10.84, 6.26, 12.28], [-8.67, 5.01, 14.18], [-10.84, 6.26, 15.0], [-10.84, 3.75, 16.78], [-8.67, 5.01, 18.56], [-10.84, 6.26, 19.38], [-8.67, 5.01, 21.28], [-8.67, -5.0, 22.11], [-10.86, 3.8, 23.86], [-8.61, 4.9, 25.83], [-8.6, -4.95, 26.25], [-2.17, 1.26, 7.26], [-4.34, 2.51, 7.88], [-4.33, 0.0, 9.71], [-2.17, 1.25, 11.46], [-4.34, 2.5, 12.28], [-2.17, 1.25, 14.18], [-4.34, 2.5, 15.0], [-4.34, 0.0, 16.78], [-2.17, 1.25, 18.56], [-4.34, 2.5, 19.38], [-2.17, 1.25, 21.28], [-4.34, 2.47, 22.12], [-4.37, 0.04, 24.02], [-2.21, 1.29, 26.12], [-4.52, 2.7, 26.91], [-4.34, 5.01, 7.26], [-6.5, 6.26, 7.88], [-6.5, 3.76, 9.71], [-4.34, 5.01, 11.46], [-6.5, 6.26, 12.28], [-4.34, 5.01, 14.18], [-6.5, 6.26, 15.0], [-6.5, 3.75, 16.78], [-4.34, 5.01, 18.56], [-6.5, 6.26, 19.38], [-4.34, 5.01, 21.28], [-6.53, 6.26, 22.14], [-6.57, 3.57, 23.88], [-4.46, 4.89, 25.33], [-6.51, 6.31, 25.78], [-10.84, -6.25, 7.26], [-13.01, -5.0, 7.88], [-13.0, -7.5, 9.71], [-13.01, 5.01, 11.46], [-13.01, -5.01, 12.28], [-10.84, -6.26, 14.18], [-13.01, -5.01, 15.0], [0.0, 0.0, 16.78], [-10.84, -6.26, 18.56], [-13.01, -5.01, 19.38], [-10.84, -6.26, 21.28], [-13.01, -5.02, 22.09], [-15.12, 3.77, 23.89], [-10.96, -6.15, 25.76], [-13.14, -4.72, 26.81], [-13.01, -2.5, 7.26], [-2.17, 6.26, 7.88], [-2.16, 3.76, 9.71], [-13.01, -2.5, 11.46], [-2.17, 6.26, 12.28], [-13.01, -2.5, 14.18], [-2.17, 6.26, 15.0], [-2.17, 3.75, 16.78], [-13.01, -2.5, 18.56], [-2.17, 6.26, 19.38], [-13.01, -2.5, 21.28], [-2.16, 6.23, 22.08], [-2.15, 3.63, 23.91], [-12.95, -2.47, 25.6], [-2.23, 6.21, 25.98], [-2.17, 8.77, 7.26], [-2.17, -1.25, 7.88], [-4.33, 7.51, 9.71], [-2.17, 8.76, 11.46], [-4.34, 10.01, 12.28], [-2.17, 8.76, 14.18], [-4.34, 10.01, 15.0], [-4.34, 7.51, 16.78], [-2.17, 8.76, 18.56], [-4.34, 10.01, 19.38], [-2.17, 8.76, 21.28], [-2.17, -1.22, 22.1], [-4.25, 7.58, 23.73], [-1.96, 8.72, 25.38], [-3.96, 9.8, 26.4], [-8.77, -2.56, 48.76], [-3.39, 8.59, 48.46], [-12.89, -6.44, 47.37], [-6.69, -2.34, 48.07], [-4.87, 9.05, 47.26], [-9.7, -3.15, 47.18], [-14.28, 1.19, 48.22], [-6.9, -0.37, 47.12], [-3.91, -0.66, 47.16], [-6.01, 7.64, 46.62], [-11.22, -2.16, 46.42], [-10.24, -5.0, 46.88], [-8.02, -3.11, 46.05], [-1.75, 0.71, 45.77], [-5.36, 0.16, 45.91], [-12.54, -0.73, 45.92], [-8.76, -0.07, 45.68], [-3.83, 9.49, 45.62], [-13.85, 0.97, 45.22], [-14.96, 3.78, 44.77], [-5.86, -1.56, 44.74], [-6.94, 1.11, 44.66], [-3.88, 0.17, 44.29], [-10.86, -3.68, 44.0], [-7.21, -2.89, 44.05], [-2.33, 9.33, 44.14], [-5.96, 9.0, 43.99], [-11.61, -0.45, 43.94], [-8.4, -4.46, 43.52], [-8.69, -1.57, 43.43], [-3.04, 7.66, 43.2], [-1.46, -0.79, 42.79], [-13.93, 2.16, 42.62], [-6.64, 0.25, 42.43], [-10.14, -0.45, 42.43], [-3.11, 0.55, 42.35], [-12.6, -6.73, 42.35], [-6.32, -3.12, 42.17], [-4.07, -1.24, 41.9], [-4.75, 1.57, 41.62], [-10.32, -4.59, 41.45], [-10.99, -1.79, 41.17], [-8.76, 0.1, 40.9], [-3.58, 9.34, 40.72], [-11.97, -3.57, 40.72], [-4.94, -2.57, 40.65], [-8.45, -3.27, 40.65], [-2.22, 0.44, 40.45], [-14.71, 3.34, 40.15], [-14.15, 0.52, 40.01], [-6.33, -1.36, 39.7], [-7.75, 7.12, 39.45], [-5.61, 8.81, 39.18], [-11.34, -0.78, 38.99], [-0.82, 0.86, 38.95], [-7.84, -0.15, 39.0], [-4.37, 0.61, 38.96], [-11.19, -3.21, 38.77], [-8.25, -4.27, 38.4], [-9.14, -1.5, 38.27], [-3.51, 10.35, 37.96], [-2.24, 1.86, 37.83], [-12.3, -6.71, 37.47], [-6.14, -3.03, 37.27], [-4.83, 9.01, 37.23], [-9.68, -3.27, 37.28], [-14.34, 2.12, 37.24], [-7.05, 0.05, 37.05], [-5.99, 7.36, 36.78], [-4.17, -1.04, 36.54], [-10.43, -4.82, 36.22], [-10.95, -2.0, 36.08], [-8.27, -2.86, 35.78], [-2.06, 0.86, 35.59], [-5.56, 0.16, 35.59], [-12.62, -0.71, 35.51], [-9.1, -0.48, 35.51], [-3.9, 8.76, 35.33], [-14.66, 3.12, 35.06], [-13.18, -5.33, 34.78], [-7.91, 7.28, 34.61], [-6.41, -1.18, 34.33], [-4.18, 0.71, 34.06], [-10.92, -3.19, 33.88], [-7.39, -2.96, 33.88], [-2.53, 9.31, 33.81], [-6.04, 8.61, 33.81], [-11.76, -0.78, 33.59], [-9.08, -1.63, 33.4], [-8.54, -4.48, 33.14], [-1.8, -0.77, 32.88], [-3.21, 7.67, 32.78], [-14.06, 1.83, 32.34], [-6.76, -0.16, 32.2], [-10.34, -0.48, 31.99], [-3.29, 0.44, 32.2], [-12.68, -6.35, 32.3], [-6.71, -2.56, 31.91], [-5.99, 7.56, 31.69], [-4.63, -0.86, 31.41], [-10.77, -2.4, 31.38], [-11.86, 0.5, 31.03], [-8.85, -0.63, 30.42], [-3.84, 9.01, 30.34], [-12.03, -3.62, 30.33], [-5.13, -2.71, 30.43], [-8.73, -3.05, 30.22], [-2.32, 0.86, 30.29], [-14.55, 0.78, 29.63], [-14.6, 3.61, 30.0], [-7.84, 6.79, 29.54], [-6.6, -1.72, 28.79], [-5.83, 8.87, 29.17], [-11.22, 0.32, 27.83], [-0.9, 0.65, 28.95], [-7.71, 0.04, 28.82], [-4.09, -0.4, 28.09], [-10.69, -3.44, 28.79], [-9.21, 1.28, 28.28], [-3.69, 10.18, 28.24], [-9.86, 3.08, 48.76], [-2.31, 2.96, 48.46], [-13.98, -0.81, 47.37], [-7.78, 3.29, 48.07], [-3.78, 3.42, 47.26], [-10.78, 2.48, 47.18], [-13.19, -4.44, 48.22], [-7.98, 5.26, 47.12], [-4.99, 4.98, 47.16], [-4.92, 2.0, 46.62], [-12.3, 3.47, 46.42], [-11.33, 0.63, 46.88], [-9.11, 2.52, 46.05], [-2.84, 6.35, 45.77], [-6.44, 5.79, 45.91], [-11.46, -6.36, 45.92], [-9.84, 5.57, 45.68], [-2.75, 3.86, 45.62], [-12.77, -4.66, 45.22], [-13.88, -1.86, 44.77], [-6.94, 4.07, 44.74], [-8.02, 6.74, 44.66], [-4.96, 5.8, 44.29], [-11.94, 1.96, 44.0], [-8.3, 2.74, 44.05], [-1.25, 3.7, 44.14], [-4.87, 3.36, 43.99], [-10.53, -6.08, 43.94], [-9.49, 1.17, 43.52], [-9.77, 4.06, 43.43], [-1.96, 2.03, 43.2], [-2.55, 4.84, 42.79], [-12.85, -3.47, 42.62], [-7.72, 5.88, 42.43], [-11.22, 5.18, 42.43], [-4.2, 6.19, 42.35], [-13.68, -1.09, 42.35], [-7.4, 2.51, 42.17], [-5.15, 4.39, 41.9], [-5.83, 7.2, 41.62], [-11.41, 1.04, 41.45], [-12.07, 3.84, 41.17], [-9.84, 5.73, 40.9], [-2.49, 3.71, 40.72], [-13.05, 2.06, 40.72], [-6.03, 3.07, 40.65], [-9.54, 2.37, 40.65], [-3.3, 6.07, 40.45], [-13.63, -2.29, 40.15], [-13.06, -5.11, 40.01], [-7.41, 4.27, 39.7], [-6.66, 1.49, 39.45], [-4.53, 3.18, 39.18], [-12.42, 4.85, 38.99], [-1.9, 6.49, 38.95], [-8.92, 5.48, 39.0], [-5.46, 6.24, 38.96], [-12.28, 2.42, 38.77], [-9.33, 1.37, 38.4], [-10.23, 4.14, 38.27], [-2.43, 4.72, 37.96], [-3.32, 7.49, 37.83], [-13.39, -1.08, 37.47], [-7.22, 2.61, 37.27], [-3.75, 3.38, 37.23], [-10.76, 2.36, 37.28], [-13.26, -3.51, 37.24], [-8.13, 5.69, 37.05], [-4.9, 1.73, 36.78], [-5.25, 4.59, 36.54], [-11.51, 0.82, 36.22], [-12.04, 3.63, 36.08], [-9.35, 2.77, 35.78], [-3.14, 6.49, 35.59], [-6.64, 5.79, 35.59], [-11.54, -6.34, 35.51], [-10.19, 5.15, 35.51], [-2.82, 3.12, 35.33], [-13.58, -2.51, 35.06], [-14.26, 0.3, 34.78], [-6.83, 1.65, 34.61], [-7.49, 4.45, 34.33], [-5.26, 6.34, 34.06], [-12.0, 2.44, 33.88], [-8.47, 2.67, 33.88], [-1.44, 3.68, 33.81], [-4.96, 2.98, 33.81], [-12.81, 4.79, 33.63], [-10.11, 3.98, 33.37], [-9.56, 1.17, 32.97], [-2.92, 4.77, 32.8], [-2.17, 2.08, 32.72], [-13.07, -3.9, 32.21], [-7.78, 5.5, 32.19], [-11.37, 5.18, 32.09], [-4.37, 6.14, 32.2], [-13.74, -0.56, 32.32], [-7.67, 3.02, 31.93], [-4.61, 2.14, 31.55], [-5.67, 4.76, 31.37], [-11.9, 3.32, 31.38], [-10.77, -5.19, 31.1], [-9.89, 4.99, 30.57], [-2.75, 3.26, 30.7], [-13.15, 2.12, 30.35], [-6.14, 3.05, 30.31], [-9.61, 2.56, 30.61], [-3.52, 6.34, 30.29], [-13.01, -4.99, 28.83], [-13.4, -2.22, 29.95], [-6.57, 1.09, 29.9], [-7.76, 3.7, 29.17], [-4.77, 3.41, 28.79], [-12.56, 5.21, 28.66], [-1.81, 6.41, 29.27], [-8.86, 5.37, 28.8], [-4.98, 5.67, 28.31], [-12.34, 2.24, 28.45], [-10.56, 6.19, 28.16], [-2.81, 5.81, 27.74]], "largest_force_eV_per_A": 0.023}, "notes_on_the_results": {"warnings": ["PbZrO₃'s bare levels, and so the dipole, are those of its partly filled plane, and may be far from a real surface's. So may the line-up, where the crystals hardly bond.", "The joined cell has rearranged, moving an atom of Mg in CaMg₂As₂ by 1.5 Å and an atom of Pb in PbZrO₃ by 1.2 Å, and another search could end elsewhere."]}, "run_times": ["structure search with the learned potential PET-MAD and D3 (390 atoms): 1,208 s on 16 vCPUs (AMD EPYC).", "r²SCAN+rVV10 potentials and edges of a bulk crystal in our DFT code, 2 runs (5 to 40 atoms): 8 to 16 s each on 16 vCPUs (AMD EPYC, Intel Xeon).", "HSE06 band edges of a bulk crystal in our DFT code (5 atoms): 8 s on 16 vCPUs (AMD EPYC).", "HSE06 band edges of a bulk crystal in our DFT code (40 atoms): 50 s on 60 vCPUs (AMD EPYC).", "r²SCAN+rVV10 relaxation of a slab in our DFT code (390 atoms): 1,847 s on 60 vCPUs (Intel Xeon).", "r²SCAN+rVV10 single point of a slab in our DFT code (390 atoms): 458 s on 60 vCPUs (Intel Xeon).", "r²SCAN+rVV10 relaxation of a slab in our DFT code, 2 runs (150 to 240 atoms): 234 to 828 s each on 16 vCPUs (Intel Xeon).", "r²SCAN+rVV10 single point of a slab in our DFT code, 2 runs (150 to 240 atoms): 170 to 235 s each on 16 vCPUs (Intel Xeon)."]}